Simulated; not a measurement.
{"material": "P4mm PbTiO₃(210) on I4/mcm Ba₃TiS₅(001)", "family": "junctions of semiconductors and insulators", "design": {"substrate": "Ba3TiS5", "film": "PbTiO3", "fit": 1}, "method": "One abrupt interface between two stoichiometric slabs in vacuum, at 0 K, with the film strained to the substrate. Indices are on the axes of each space group's standard setting. Each crystal was relaxed beforehand in r²SCAN+rVV10 in VASP. The learned potential PET-MAD ranked its faces and endings, and with D3 chose the arrangement, and but for magnetic metals and some other magnets set the film's thinning and inner displacements and each slab's far face, which DFT holds as they are. r²SCAN+rVV10 in our DFT code (PAW, 480 eV, dipole correction) relaxed up to 6 Å on each side of the interface, and the same atoms of each slab alone, for up to three pairs of endings. The values are those of the pair with the highest work of separation less the cost of its two cuts, which is the potential's less what the bare slabs gain in DFT. Band edges are those of the unstrained bulk crystals in HSE06, plus any spin–orbit shift from r²SCAN in VASP, lined up by the atoms' potentials in each slab's middle, and followed to the interface along any field there.", "check_against_measurements": {"summary": "The valence offsets were compared with published measurements on 103 pairs, whatever face was measured, and the conduction offsets on 40, many of them derived from measured gaps. They were 0.91 and 0.93 eV off (root mean square). Half of the valence offsets were within 0.38 eV, but 19 missed by over 1 eV, and the worst by 3.9 eV. Sorted afterwards, those with a face that is said to be made neutral by a partly filled plane, or with a warning of a field, did no better than predicting no change, and those with a gap of over 6 eV were about 1.2 eV off. The work and the dipole are unchecked. About a fifth of the library was added after this comparison: most of its magnets, ordered alloys and semimetals, every crystal of over 24 atoms, and those with Pr, Nd or a noble gas.", "properties": {"valence offset": {"bar": "missed, with a mean error in a change of 0.92 eV, against a bar of 0.35 and 1.76 for predicting no change", "least_change_taken_as_resolved": "0.95 eV"}, "conduction offset": {"bar": "missed, with a mean error in a change of 0.70 eV, against a bar of 0.35 and 1.42 for predicting no change", "least_change_taken_as_resolved": "0.95 eV"}}}, "known_limit": "Our DFT code often warns that a k-mesh, which is shifted off Γ, lacks the crystal's symmetry. For 107 bulk crystals with that warning, the HSE06 gaps were within 0.1 eV of VASP's. Its effect on the slabs is untested.", "warnings": ["Nothing tests how far the two crystals would react in time, or whether this interface could be grown. Other faces, endings or oxygen contents can give very different values."], "caution": "Some of these results are doubtful; see the notes after them.", "substrate": {"formula": "Ba3TiS5", "space_group": "I4/mcm", "lattice_lengths_A": [8.427, 8.427, 13.868], "face": "(001)", "cells_in_the_ending": 1, "outer_planes_before_relaxing": "Ba₂S, S₄ at 2.1 Å (the cut goes through a plane of Ba₄S₂, and leaves it partly filled, with Ba₂S)", "on_the_relaxed_bare_face": "each element's outermost atom lies at a depth of 0.0 Å for S, 0.3 Å for Ba and 3.6 Å for Ti", "hse06_gap_eV": 2.2, "r2scan_rvv10_gap_without_spin_orbit_coupling_eV": 1.65, "spin_orbit_coupling_included": true, "bare_ionisation_energy_eV": 3.77, "bare_electron_affinity_eV": 1.57}, "film": {"formula": "PbTiO3", "space_group": "P4mm", "lattice_lengths_A": [3.895, 3.895, 4.133], "face": "(210)", "cells_in_the_ending": 1, "outer_planes_before_relaxing": "TiO₂, PbO at 0.9 Å, TiO₂ at 1.7 Å, PbO at 2.6 Å", "on_the_relaxed_bare_face": "each element's outermost atom lies at a depth of 0.0 Å for O, 0.7 Å for Ti and 1.2 Å for Pb", "note": "The lattice lengths are the unstrained crystal's, and the bare levels the strained film's.", "hse06_gap_eV": 2.86, "r2scan_rvv10_gap_without_spin_orbit_coupling_eV": 2.0, "spin_orbit_coupling_included": true, "bare_ionisation_energy_eV": 5.94, "bare_electron_affinity_eV": 3.08}, "fit": "2 cells of PbTiO₃(210) on 1 of Ba₃TiS₅(001), with [001] along [100], in 71.0 Å² and 164 atoms; the film is strained by +1.9% and −3.2% in the plane and +0.9% along its normal", "values": {"valence_offset_eV": -1.2, "conduction_offset_eV": -0.55, "work_of_separation_J_per_m2": 1.39, "shortest_distance_across_A": 2.24, "interface_dipole_eV": 0.97, "alignment": "staggered (type II), with the lower conduction edge in PbTiO₃ and the higher valence edge in Ba₃TiS₅"}, "standard_errors": {}, "definitions": {"valence_offset_eV": "The film's valence edge less the substrate's.", "conduction_offset_eV": "The film's conduction edge less the substrate's.", "work_of_separation_J_per_m2": "The energy to part the interface into two relaxed slabs, with the film still strained.", "shortest_distance_across_A": "The shortest distance between an atom of the substrate and one of the film.", "interface_dipole_eV": "How far joining raises the film's levels against the substrate's, from where a common vacuum level puts them."}, "search": ["the learned potential PET-MAD, with D3's dispersion, relaxed 128 placings of 2 pairs of endings, and has a work of separation of 1.43 J/m² for this one", "Ba₃TiS₅ ends, before relaxing and in one cell of its face, in Ba₂S, S₄ at 2.1 Å (the cut goes through a plane of Ba₄S₂, and leaves it partly filled, with Ba₂S)", "PbTiO₃ ends, before relaxing and in one cell of its face, in TiO₂, PbO at 0.9 Å, TiO₂ at 1.7 Å, PbO at 2.6 Å"], "other_endings": ["in the same DFT with PbTiO₃ ending in PbO, TiO₂ at 0.9 Å, PbO at 1.7 Å, TiO₂ at 2.6 Å, which ranks 0.13 J/m² behind: valence offset −0.81 eV, conduction offset −0.16 eV, dipole +1.28 eV and work of separation 1.27 J/m², with a bare ionisation energy of 5.86 eV for PbTiO₃ and O–Ba nearest across (its joined cell's furthest atom, of O, moved 0.89 Å; less sure, for a field in a slab)"], "bonding": "shortest distance across 2.24 Å (Ti–S, the film's atom first); contacts within 1.17 times their covalent radii and 0.7 Å of both atoms' shortest: Ti–S 1.4 per nm² at 2.24 Å, O–Ba 7.0 per nm² at 2.52–3.08 Å, Pb–S 1.4 per nm² at 2.86 Å", "structure": {"cell_A": [[8.427, 0.0, 0.0], [0.0, 8.427, 0.0], [0.0, 0.0, 56.0]], "symbols": "Ba Ba S S S S S Ba Ba Ti Ti S S S S Ba Ba Ba Ba S S S S S S Ba Ba Ti Ti S S S S Ba Ba Ba Ba S S S S S S Ba Ba Ti Ti S S S S Ba Ba S Pb O Ti O O Pb O Ti O O Pb O Ti O O Pb O Ti O O Pb O Ti O O Pb O Ti O O Pb O Ti O O Pb O Ti O O Pb O Ti O O Pb O Ti O O Pb O Ti O O Pb O Ti O O Pb O Ti O O Pb O Ti O O Pb O Ti O O Pb O Ti O O Pb O Ti O O Pb O Ti O O Pb O Ti O O Pb O Ti O O Pb O Ti O O Pb O Ti O O", "substrate_atoms": 54, "positions_from_the_learned_potential_A": [[3.47, 6.87, 7.53], [1.35, 3.05, 7.64], [3.98, 4.1, 7.25], [1.26, 5.57, 9.43], [2.66, 0.92, 9.39], [7.3, 2.8, 9.58], [5.56, 7.11, 9.64], [4.33, 4.19, 10.84], [8.39, 0.0, 11.13], [4.16, 8.4, 10.82], [0.04, 4.24, 10.82], [2.99, 7.15, 12.26], [1.36, 3.02, 12.18], [5.36, 1.31, 12.18], [7.19, 5.41, 12.25], [7.07, 2.85, 14.32], [1.36, 5.57, 14.32], [5.57, 7.07, 14.32], [2.85, 1.36, 14.32], [0.0, 0.0, 14.32], [4.21, 4.21, 14.32], [5.47, 1.26, 16.43], [7.17, 5.47, 16.43], [2.96, 7.17, 16.43], [1.26, 2.96, 16.43], [0.0, 0.0, 17.79], [4.21, 4.21, 17.79], [0.0, 4.21, 17.79], [4.21, 0.0, 17.79], [7.17, 2.96, 19.14], [5.47, 7.17, 19.14], [1.26, 5.47, 19.14], [2.96, 1.26, 19.14], [2.85, 7.07, 21.25], [5.57, 1.36, 21.25], [1.36, 2.85, 21.25], [7.07, 5.57, 21.25], [4.21, 4.21, 21.25], [0.0, 0.0, 21.25], [1.27, 5.45, 23.28], [2.99, 1.24, 23.28], [7.19, 2.96, 23.32], [5.42, 7.17, 23.4], [4.28, 4.17, 24.53], [8.38, 0.0, 24.47], [4.17, 0.04, 24.8], [0.05, 4.19, 24.72], [2.7, 7.37, 26.15], [1.47, 2.95, 25.94], [5.39, 1.38, 26.06], [7.27, 5.57, 25.99], [1.22, 5.43, 27.94], [3.1, 1.2, 28.39], [4.6, 4.01, 28.72], [3.18, 5.57, 48.34], [0.8, 1.76, 48.75], [1.17, 3.0, 47.56], [2.97, 3.29, 47.67], [0.79, 7.35, 47.7], [3.49, 0.62, 47.53], [0.81, 4.85, 47.21], [1.09, 6.53, 46.11], [2.91, 6.33, 46.15], [0.79, 2.17, 45.96], [3.33, 3.87, 44.99], [0.76, 8.03, 45.04], [1.14, 1.28, 44.25], [2.89, 1.3, 44.2], [0.77, 5.46, 44.29], [3.36, 7.25, 43.38], [0.74, 2.97, 43.37], [1.11, 4.7, 42.51], [2.88, 4.62, 42.5], [0.77, 0.44, 42.51], [3.36, 2.19, 41.63], [0.74, 6.34, 41.61], [1.11, 8.07, 40.75], [2.88, 7.99, 40.74], [0.77, 3.81, 40.75], [3.36, 5.56, 39.87], [0.74, 1.28, 39.85], [1.11, 3.01, 39.0], [2.88, 2.93, 38.98], [0.77, 7.18, 38.99], [3.36, 0.5, 38.11], [0.74, 4.66, 38.1], [1.11, 6.39, 37.24], [2.88, 6.3, 37.23], [0.77, 2.12, 37.23], [3.36, 3.87, 36.35], [0.74, 8.03, 36.34], [1.11, 1.33, 35.48], [2.88, 1.25, 35.47], [0.77, 5.49, 35.48], [3.4, 7.21, 34.54], [0.71, 2.97, 34.61], [1.12, 4.67, 33.72], [2.89, 4.65, 33.72], [0.77, 0.47, 33.68], [3.33, 2.05, 32.97], [0.65, 6.33, 32.88], [1.24, 7.89, 31.79], [3.0, 7.86, 32.03], [0.83, 3.77, 32.03], [3.46, 5.46, 30.94], [1.18, 1.09, 30.86], [0.65, 2.77, 30.51], [1.65, 3.32, 29.21], [0.95, 6.84, 30.3], [7.39, 5.57, 48.34], [5.01, 1.76, 48.75], [5.38, 3.0, 47.56], [7.19, 3.29, 47.67], [5.01, 7.35, 47.7], [7.7, 0.62, 47.53], [5.02, 4.85, 47.21], [5.3, 6.53, 46.11], [7.13, 6.33, 46.15], [5.01, 2.17, 45.96], [7.54, 3.87, 44.99], [4.98, 8.03, 45.04], [5.35, 1.28, 44.25], [7.11, 1.3, 44.2], [4.99, 5.46, 44.29], [7.58, 7.25, 43.38], [4.95, 2.97, 43.37], [5.33, 4.7, 42.51], [7.1, 4.62, 42.5], [4.98, 0.44, 42.51], [7.58, 2.19, 41.63], [4.95, 6.34, 41.61], [5.33, 8.07, 40.75], [7.1, 7.99, 40.74], [4.98, 3.81, 40.75], [7.58, 5.56, 39.87], [4.95, 1.28, 39.85], [5.33, 3.01, 39.0], [7.1, 2.93, 38.98], [4.98, 7.18, 38.99], [7.58, 0.5, 38.11], [4.95, 4.66, 38.1], [5.33, 6.39, 37.24], [7.1, 6.3, 37.23], [4.98, 2.12, 37.23], [7.58, 3.87, 36.35], [4.95, 8.03, 36.34], [5.33, 1.33, 35.48], [7.1, 1.25, 35.47], [4.98, 5.49, 35.48], [7.61, 7.18, 34.58], [4.93, 2.98, 34.59], [5.34, 4.72, 33.75], [7.1, 4.63, 33.72], [4.97, 0.53, 33.68], [7.49, 1.94, 33.1], [5.01, 6.33, 32.87], [5.22, 8.01, 31.72], [7.05, 8.02, 31.89], [5.03, 3.79, 31.95], [7.44, 5.83, 31.15], [4.76, 1.27, 30.77], [5.5, 2.89, 30.42], [7.28, 2.85, 30.15], [5.03, 6.97, 30.31]], "relaxed_positions_A": [[3.47, 6.87, 7.53], [1.35, 3.05, 7.64], [3.98, 4.1, 7.25], [1.26, 5.57, 9.43], [2.66, 0.92, 9.39], [7.3, 2.8, 9.58], [5.56, 7.11, 9.64], [4.33, 4.19, 10.84], [8.39, 0.0, 11.13], [4.16, 8.4, 10.82], [0.04, 4.24, 10.82], [2.99, 7.15, 12.26], [1.36, 3.02, 12.18], [5.36, 1.31, 12.18], [7.19, 5.41, 12.25], [7.07, 2.85, 14.32], [1.36, 5.57, 14.32], [5.57, 7.07, 14.32], [2.85, 1.36, 14.32], [0.0, 0.0, 14.32], [4.21, 4.21, 14.32], [5.47, 1.26, 16.43], [7.17, 5.47, 16.43], [2.96, 7.17, 16.43], [1.26, 2.96, 16.43], [0.0, 0.0, 17.79], [4.21, 4.21, 17.79], [0.0, 4.21, 17.79], [4.21, 0.0, 17.79], [7.17, 2.96, 19.14], [5.47, 7.17, 19.14], [1.26, 5.47, 19.14], [2.96, 1.26, 19.14], [2.85, 7.07, 21.25], [5.57, 1.36, 21.25], [1.36, 2.85, 21.25], [7.07, 5.57, 21.25], [4.21, 4.21, 21.25], [0.0, 0.0, 21.25], [1.27, 5.44, 23.33], [2.99, 1.24, 23.3], [7.19, 2.96, 23.34], [5.4, 7.17, 23.41], [4.27, 4.14, 24.51], [8.37, -0.01, 24.44], [4.16, 0.03, 24.81], [0.04, 4.19, 24.74], [2.67, 7.39, 26.18], [1.43, 2.95, 26.01], [5.38, 1.37, 26.08], [7.24, 5.58, 25.99], [1.16, 5.46, 27.94], [3.06, 1.25, 28.37], [4.62, 4.0, 28.69], [3.18, 5.58, 48.34], [0.79, 1.78, 48.75], [1.17, 3.01, 47.56], [2.97, 3.3, 47.67], [0.79, 7.36, 47.71], [3.49, 0.63, 47.53], [0.81, 4.86, 47.22], [1.08, 6.54, 46.11], [2.91, 6.34, 46.15], [0.79, 2.18, 45.97], [3.33, 3.88, 44.99], [0.76, 8.04, 45.05], [1.14, 1.29, 44.25], [2.89, 1.32, 44.21], [0.77, 5.47, 44.29], [3.36, 7.26, 43.39], [0.74, 2.98, 43.37], [1.11, 4.71, 42.51], [2.88, 4.63, 42.5], [0.77, 0.45, 42.51], [3.36, 2.2, 41.63], [0.74, 6.35, 41.61], [1.11, 8.08, 40.75], [2.88, 8.0, 40.74], [0.77, 3.82, 40.75], [3.36, 5.57, 39.87], [0.74, 1.3, 39.86], [1.11, 3.03, 39.0], [2.88, 2.94, 38.99], [0.77, 7.19, 38.99], [3.36, 0.52, 38.11], [0.74, 4.67, 38.1], [1.11, 6.4, 37.24], [2.88, 6.31, 37.23], [0.77, 2.13, 37.24], [3.36, 3.89, 36.36], [0.74, 8.04, 36.34], [1.11, 1.34, 35.48], [2.88, 1.26, 35.47], [0.77, 5.5, 35.48], [3.4, 7.21, 34.53], [0.71, 2.99, 34.64], [1.12, 4.69, 33.73], [2.89, 4.67, 33.74], [0.78, 0.49, 33.68], [3.33, 2.06, 32.95], [0.67, 6.35, 32.88], [1.27, 7.9, 31.79], [3.03, 7.88, 32.05], [0.83, 3.76, 32.05], [3.45, 5.42, 30.88], [1.24, 1.11, 30.85], [0.65, 2.78, 30.53], [1.66, 3.39, 29.27], [0.99, 6.86, 30.3], [7.39, 5.58, 48.34], [5.01, 1.78, 48.75], [5.38, 3.01, 47.56], [7.19, 3.3, 47.67], [5.01, 7.36, 47.71], [7.7, 0.63, 47.53], [5.02, 4.86, 47.22], [5.3, 6.54, 46.11], [7.13, 6.34, 46.15], [5.01, 2.18, 45.97], [7.54, 3.88, 44.99], [4.98, 8.04, 45.05], [5.35, 1.29, 44.25], [7.11, 1.32, 44.21], [4.99, 5.47, 44.29], [7.58, 7.26, 43.39], [4.95, 2.98, 43.37], [5.33, 4.71, 42.51], [7.1, 4.63, 42.5], [4.98, 0.45, 42.51], [7.58, 2.2, 41.63], [4.95, 6.35, 41.61], [5.33, 8.08, 40.75], [7.1, 8.0, 40.74], [4.98, 3.82, 40.75], [7.58, 5.57, 39.87], [4.95, 1.3, 39.86], [5.33, 3.03, 39.0], [7.1, 2.94, 38.99], [4.98, 7.19, 38.99], [7.58, 0.52, 38.11], [4.95, 4.67, 38.1], [5.33, 6.4, 37.24], [7.1, 6.31, 37.23], [4.98, 2.13, 37.24], [7.58, 3.89, 36.36], [4.95, 8.04, 36.34], [5.33, 1.34, 35.48], [7.1, 1.26, 35.47], [4.98, 5.5, 35.48], [7.6, 7.19, 34.56], [4.94, 2.99, 34.6], [5.34, 4.73, 33.75], [7.1, 4.64, 33.73], [4.98, 0.55, 33.69], [7.49, 1.95, 33.11], [5.05, 6.36, 32.91], [5.21, 8.01, 31.73], [7.06, 8.03, 31.89], [5.03, 3.81, 31.92], [7.44, 5.88, 31.13], [4.77, 1.28, 30.78], [5.52, 2.89, 30.41], [7.29, 2.82, 30.11], [5.05, 6.94, 30.33]], "largest_force_eV_per_A": 0.015}, "notes_on_the_results": {"warnings": ["Ba₃TiS₅'s bare levels, and so the dipole, are those of its partly filled plane, and may be far from a real surface's. So may the line-up, where the crystals hardly bond.", "The slab of PbTiO₃ carries a field, by which its levels are put 0.31 eV higher at the interface than in its middle. The values are less sure for that.", "In the slab of PbTiO₃, the elements' potentials have shifted from the bulk's by amounts that differ by 0.27 eV, and their mean places its edges.", "The joined cell has rearranged, moving an atom of O in PbTiO₃ by 1.6 Å, and another search could end elsewhere."]}, "run_times": ["structure search with the learned potential PET-MAD and D3 (164 atoms): 681 s on 16 vCPUs (AMD EPYC).", "r²SCAN+rVV10 potentials and edges of a bulk crystal in our DFT code, 2 runs (5 to 18 atoms): 4 to 9 s each on 16 vCPUs (AMD EPYC).", "HSE06 band edges of a bulk crystal in our DFT code, 2 runs (5 to 18 atoms): 10 to 25 s each on 16 vCPUs (AMD EPYC, Intel Xeon).", "r²SCAN+rVV10 relaxation of a slab in our DFT code, 5 runs (54 to 164 atoms): 88 to 645 s each on 16 vCPUs (Intel Xeon).", "r²SCAN+rVV10 single point of a slab in our DFT code, 2 runs (164 atoms): 336 to 423 s each on 60 vCPUs (Intel Xeon).", "r²SCAN+rVV10 single point of a slab in our DFT code, 3 runs (54 to 110 atoms): 91 to 235 s each on 16 vCPUs (Intel Xeon)."]}